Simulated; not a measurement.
{"formula": "Ba3Se2Br2", "space_group": "C2/m", "property": "effective masses", "method": {"name": "r²SCAN+rVV10 without spin–orbit coupling or phonons, as the bare bands' conductivity masses, averaged over each edge's carriers at 300 K", "program": "The DFT code and BoltzTraP2 26.3.1", "known_error": "In our tests against HSE06 with spin–orbit coupling, r²SCAN's mean masses were 8% off for the electrons of 12 semiconductors and 13% off for the holes of nine, which were mostly too light."}, "notes": ["A carrier's mass is the harmonic mean over directions.", "The distance to the next band is the least at one k-point, among the states within 0.1 eV of the edge.", "Coordinates of k are in the reciprocal axes of the conventional cell.", "The remaining notes are on the crystal's structure and ground state.", "The gap in r²SCAN+rVV10 is typically 20 to 30% too narrow, by our tests."], "values": {"electron_mass_mₑ": 0.67, "electron_masses_by_direction_mₑ": {"along b": 0.38, "at 7° from a": 0.61, "at 7° from the normal to the ab plane": 5.2}, "electron_density_of_states_mass_mₑ": 0.99, "effective_density_of_conduction_states_at_300_K_per_cm3": 2.5e+19, "conduction_bottom_at": "zone-boundary point k = (1, 0, 0)", "distance_to_the_next_conduction_band_eV": 1.13, "hole_mass_mₑ": 2.4, "hole_masses_by_direction_mₑ": {"along b": 1.6, "along a": 1.6, "normal to the ab plane": 44}, "hole_density_of_states_mass_mₑ": 3.6, "effective_density_of_valence_states_at_300_K_per_cm3": 1.7e+20, "valence_top_at": "zone-boundary point k = (0, 0, 0.5)", "distance_to_the_next_valence_band_eV": 0.0}, "structure": {"cell": {"a": 15.593, "b": 4.64, "c": 8.441, "beta": 104.73}, "sites": [["Ba", "2a", 0, 0, 0], ["Ba", "4i", 0.2236, 0, 0.7554], ["Se", "4i", 0.3749, 0, 0.0966], ["Br", "4i", 0.1497, 0, 0.3536]], "relaxed_in": "r²SCAN+rVV10", "starting_structure": "a guess, made by putting other elements into a known structure and scaling its cell"}, "ground_state": {"method": "r²SCAN+rVV10", "program": "dft", "energy_above_hull_meV_per_atom": 108, "magnetic_order": "none"}, "run_times": {"this_property": ["r²SCAN+rVV10 single point with band energies, 2 runs (7 atoms, 36 k-points, bands at 58 k-points): 20 to 22 s each on 4 vCPUs (Intel Xeon).", "r²SCAN+rVV10 single point with band energies, 4 runs (7 atoms, 36 k-points): from 8 s (bands at 257 k-points) to 14 s (bands at 294 k-points) on 16 vCPUs, summing to 43 s.", "BoltzTraP2, band interpolation and Boltzmann transport (7 atoms, 5 bands, 627 irreducible k-points): 23 s on 4 vCPUs (AMD EPYC).", "Together these used 16 vCPU-minutes."]}}